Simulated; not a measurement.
{"material": "Fm-3m CaF₂(110) on Ia-3 Gd₂O₃(110)", "family": "junctions of semiconductors and insulators", "design": {"substrate": "Gd2O3", "film": "CaF2", "fit": 1}, "method": "One abrupt interface between two stoichiometric slabs in vacuum, at 0 K, with the film strained to the substrate. Indices are on the axes of each space group's standard setting. Each crystal was relaxed beforehand in r²SCAN+rVV10 in VASP. The learned potential PET-MAD ranked its faces and endings, and with D3 chose the arrangement, and but for magnetic metals and some other magnets set the film's thinning and inner displacements and each slab's far face, which DFT holds as they are. r²SCAN+rVV10 in our DFT code (PAW, 480 eV, dipole correction) relaxed up to 6 Å on each side of the interface, and the same atoms of each slab alone, for up to three pairs of endings. The values are those of the pair with the highest work of separation less the cost of its two cuts, which is the potential's less what the bare slabs gain in DFT. Band edges are those of the unstrained bulk crystals in HSE06, plus any spin–orbit shift from r²SCAN in VASP, lined up by the atoms' potentials in each slab's middle, and followed to the interface along any field there.", "check_against_measurements": {"summary": "The valence offsets were compared with published measurements on 103 pairs, whatever face was measured, and the conduction offsets on 40, many of them derived from measured gaps. They were 0.91 and 0.93 eV off (root mean square). Half of the valence offsets were within 0.38 eV, but 19 missed by over 1 eV, and the worst by 3.9 eV. Sorted afterwards, those with a face that is said to be made neutral by a partly filled plane, or with a warning of a field, did no better than predicting no change, and those with a gap of over 6 eV were about 1.2 eV off. The work and the dipole are unchecked. About a fifth of the library was added after this comparison: most of its magnets, ordered alloys and semimetals, every crystal of over 24 atoms, and those with Pr, Nd or a noble gas.", "properties": {"valence offset": {"bar": "missed, with a mean error in a change of 0.92 eV, against a bar of 0.35 and 1.76 for predicting no change", "least_change_taken_as_resolved": "0.95 eV"}, "conduction offset": {"bar": "missed, with a mean error in a change of 0.70 eV, against a bar of 0.35 and 1.42 for predicting no change", "least_change_taken_as_resolved": "0.95 eV"}}}, "known_limit": "Where our DFT code holds a lanthanide's 4f shell in the core, it uses pslibrary's PAW files with an added f projector. That projector was set by agreement with VASP, so a repeat in VASP isn't wholly independent. Our DFT code often warns that a k-mesh, which is shifted off Γ, lacks the crystal's symmetry. For 107 bulk crystals with that warning, the HSE06 gaps were within 0.1 eV of VASP's. Its effect on the slabs is untested.", "warnings": ["The 4f electrons of Gd are held in the core, as for a trivalent atom, by pslibrary's PAW files with an added f projector that was set by agreement with VASP.", "Only those faces of Gd₂O₃ that have small cells were tried, so it may have one of lower energy.", "Nothing tests how far the two crystals would react in time, or whether this interface could be grown. Other faces, endings or oxygen contents can give very different values."], "substrate": {"formula": "Gd2O3", "space_group": "Ia-3", "lattice_lengths_A": [10.717, 10.717, 10.717], "face": "(110)", "cells_in_the_ending": 1, "outer_planes_before_relaxing": "Gd₃O₃, GdO₃ at 0.4 Å, GdO₃ at 1.9 Å, Gd₃O₂ at 2.2 Å", "on_the_relaxed_bare_face": "each element's outermost atom lies at a depth of 0.0 Å for O and 0.0 Å for Gd", "hse06_gap_eV": 5.39, "r2scan_rvv10_gap_without_spin_orbit_coupling_eV": 4.34, "spin_orbit_coupling_included": true, "bare_ionisation_energy_eV": 5.69, "bare_electron_affinity_eV": 0.29}, "film": {"formula": "CaF2", "space_group": "Fm-3m", "lattice_lengths_A": [5.427, 5.427, 5.427], "face": "(110)", "cells_in_the_ending": 1, "outer_planes_before_relaxing": "CaF₂, CaF₂ at 1.9 Å", "on_the_relaxed_bare_face": "each element's outermost atom lies at a depth of 0.0 Å for F and 0.2 Å for Ca", "note": "The lattice lengths are the unstrained crystal's, and the bare levels the strained film's.", "hse06_gap_eV": 9.49, "r2scan_rvv10_gap_without_spin_orbit_coupling_eV": 7.94, "spin_orbit_coupling_included": false, "bare_ionisation_energy_eV": 8.78, "bare_electron_affinity_eV": -0.72}, "fit": "4 cells of CaF₂(110) on 1 of Gd₂O₃(110), with [1-11] along [1-1-1], in 81.2 Å² and 220 atoms; the film is strained by −1.3% and −1.3% in the plane and +1.2% along its normal", "values": {"valence_offset_eV": -3.03, "conduction_offset_eV": 1.07, "work_of_separation_J_per_m2": 2.02, "shortest_distance_across_A": 2.22, "interface_dipole_eV": 0.06, "alignment": "straddling (type I), with the lower conduction edge in Gd₂O₃ and the higher valence edge in Gd₂O₃"}, "standard_errors": {"work_of_separation_J_per_m2": 0.01, "valence_offset_eV": 0.03, "conduction_offset_eV": 0.03, "interface_dipole_eV": 0.08, "shortest_distance_across_A": 0.01}, "definitions": {"valence_offset_eV": "The film's valence edge less the substrate's.", "conduction_offset_eV": "The film's conduction edge less the substrate's.", "work_of_separation_J_per_m2": "The energy to part the interface into two relaxed slabs, with the film still strained.", "shortest_distance_across_A": "The shortest distance between an atom of the substrate and one of the film.", "interface_dipole_eV": "How far joining raises the film's levels against the substrate's, from where a common vacuum level puts them.", "standard_errors": "Rough allowances for tied endings, a field in a slab, charge in r²SCAN's bands or a semimetal's gap on the k-mesh. They aren't statistical, and leave out the method's own error."}, "search": ["the learned potential PET-MAD, with D3's dispersion, relaxed 32 placings of 2 pairs of endings, and has a work of separation of 2.11 J/m² for this one", "Gd₂O₃ ends, before relaxing and in one cell of its face, in Gd₃O₃, GdO₃ at 0.4 Å, GdO₃ at 1.9 Å, Gd₃O₂ at 2.2 Å", "CaF₂ ends, before relaxing and in one cell of its face, in CaF₂, CaF₂ at 1.9 Å", "the potential has no spin, and was given Y in place of Gd"], "other_endings": ["in the same DFT with Gd₂O₃ ending in GdO₃, Gd₃O₂ at 0.4 Å, O at 0.6 Å, Gd₃O₃ at 2.1 Å, which ranks 0.01 J/m² behind: valence offset −2.98 eV, conduction offset +1.12 eV, dipole −0.10 eV and work of separation 2.01 J/m², with a bare ionisation energy of 5.90 eV for Gd₂O₃ and Ca–O nearest across (its joined cell's furthest atom, of F, moved 0.30 Å)", "another pair of endings ties with the first, in this ranking or in the potential's alone, so its values could have come first"], "bonding": "shortest distance across 2.22 Å (Ca–O, the film's atom first); contacts within 1.17 times their covalent radii and 0.7 Å of both atoms' shortest: Ca–O 7.4 per nm² at 2.22–2.44 Å, F–Gd 9.9 per nm² at 2.28–2.58 Å", "structure": {"cell_A": [[9.281, 0.0, 0.0], [-3.094, 8.75, 0.0], [0.0, 0.0, 50.4]], "symbols": "O Gd O O Gd Gd O O Gd O Gd O O O Gd Gd O O O Gd O Gd O O Gd Gd O O Gd O Gd O O O Gd Gd O O O Gd O Gd O O Gd Gd O O Gd O Gd O O O Gd Gd O O O Gd O Gd O O Gd Gd O O Gd O Gd O O O Gd Gd O O O Gd O Gd O O Gd Gd O O Gd O Gd O O O Gd Gd O O O Gd Ca F F Ca F F Ca F F Ca F F Ca F F Ca F F Ca F F Ca F F Ca F F Ca F F Ca F F Ca F F Ca F F Ca F F Ca F F Ca F F Ca F F Ca F F Ca F F Ca F F Ca F F Ca F F Ca F F Ca F F Ca F F Ca F F Ca F F Ca F F Ca F F Ca F F Ca F F Ca F F Ca F F Ca F F Ca F F Ca F F Ca F F Ca F F Ca F F Ca F F", "substrate_atoms": 100, "positions_from_the_learned_potential_A": [[0.88, 4.3, 6.93], [4.34, 0.21, 7.13], [3.85, 2.33, 7.0], [6.72, 5.98, 7.17], [1.56, 2.26, 7.31], [4.66, 6.6, 7.32], [2.48, 7.08, 7.21], [-0.64, 2.02, 7.51], [-1.24, 4.23, 7.47], [2.29, 0.02, 7.53], [1.75, 5.41, 8.63], [5.31, 7.93, 8.84], [5.32, 0.85, 8.92], [4.09, 5.29, 8.9], [4.47, 3.04, 9.01], [-1.75, 7.35, 8.92], [6.68, 3.42, 9.14], [2.13, 3.16, 9.21], [-0.47, 5.47, 9.15], [7.56, 1.28, 9.24], [-0.74, 8.64, 10.55], [4.43, 6.73, 10.68], [2.1, 6.54, 10.63], [-0.47, 2.34, 10.81], [-1.54, 4.38, 10.89], [4.63, 0.0, 10.9], [6.66, 6.42, 10.95], [4.1, 2.22, 11.13], [1.75, 2.04, 11.12], [6.93, 0.08, 11.21], [-1.35, 7.52, 12.49], [6.68, 3.27, 12.56], [4.1, 5.64, 12.58], [-0.49, 5.32, 12.66], [1.74, 5.74, 12.73], [7.93, 1.37, 12.73], [2.08, 3.5, 12.8], [0.86, 7.94, 12.88], [0.86, 0.82, 12.89], [4.45, 3.42, 12.97], [3.95, 8.74, 14.3], [7.54, 4.51, 14.39], [-2.35, 6.8, 14.4], [3.83, 1.87, 14.53], [4.64, 6.56, 14.62], [1.55, 2.19, 14.62], [-0.74, 2.5, 14.72], [2.35, 6.32, 14.85], [1.74, 8.61, 14.86], [5.33, 4.38, 14.94], [7.93, 0.96, 16.28], [2.24, 3.55, 16.35], [-0.86, 5.19, 16.36], [1.01, 0.88, 16.45], [-1.74, 7.38, 16.52], [4.45, 3.01, 16.52], [0.49, 7.81, 16.59], [5.18, 7.49, 16.67], [5.7, 1.11, 16.68], [1.35, 5.61, 16.76], [5.45, 4.3, 18.09], [1.35, 2.32, 18.17], [8.27, 2.14, 18.19], [2.6, 6.7, 18.32], [4.64, 0.0, 18.41], [-1.55, 4.38, 18.41], [3.58, 2.05, 18.51], [-2.08, 6.61, 18.64], [4.83, 6.43, 18.65], [0.74, 4.45, 18.73], [4.85, 3.15, 20.04], [0.47, 7.66, 20.09], [1.01, 1.24, 20.07], [5.71, 0.94, 20.19], [7.93, 1.35, 20.26], [1.75, 5.76, 20.3], [5.17, 7.88, 20.32], [7.06, 3.55, 20.4], [3.95, 5.19, 20.41], [-1.76, 7.8, 20.49], [0.9, 4.35, 21.83], [4.43, 0.14, 21.92], [3.87, 2.41, 21.88], [6.89, 6.25, 22.01], [1.59, 2.2, 22.1], [4.59, 6.55, 22.18], [2.31, 6.88, 22.23], [8.59, 1.91, 22.33], [-1.33, 4.25, 22.35], [2.22, 0.01, 22.45], [1.69, 5.21, 23.83], [5.34, 7.89, 23.85], [5.28, 0.83, 23.88], [3.99, 5.22, 23.82], [4.49, 3.08, 24.0], [-1.76, 7.38, 23.89], [6.74, 3.31, 23.92], [2.15, 3.02, 24.05], [-0.52, 5.59, 24.03], [7.44, 1.15, 24.06], [1.52, 5.44, 43.28], [3.81, 5.4, 43.46], [2.33, 3.3, 43.47], [1.52, 2.16, 41.58], [0.75, 4.35, 41.48], [2.29, 6.53, 41.48], [1.52, 5.44, 39.54], [3.85, 5.45, 39.57], [2.29, 3.24, 39.57], [1.52, 2.16, 37.62], [0.75, 4.36, 37.61], [2.29, 6.53, 37.62], [1.52, 5.44, 35.67], [3.85, 5.45, 35.67], [2.29, 3.25, 35.67], [1.52, 2.16, 33.73], [0.75, 4.36, 33.73], [2.29, 6.53, 33.73], [1.52, 5.44, 31.79], [3.85, 5.45, 31.79], [2.29, 3.25, 31.79], [1.54, 2.16, 29.88], [0.75, 4.36, 29.83], [2.27, 6.54, 29.82], [1.49, 5.45, 27.91], [3.77, 5.52, 27.82], [2.34, 3.25, 27.96], [1.59, 2.22, 26.06], [0.82, 4.35, 26.04], [2.19, 6.59, 25.65], [4.62, 3.25, 43.28], [6.91, 3.21, 43.46], [5.42, 1.11, 43.47], [1.52, 8.72, 41.58], [3.84, 2.16, 41.48], [5.39, 4.34, 41.48], [4.61, 3.25, 39.54], [6.94, 3.27, 39.57], [5.38, 1.06, 39.57], [1.52, 8.72, 37.62], [3.85, 2.17, 37.61], [5.38, 4.34, 37.62], [4.61, 3.25, 35.67], [6.94, 3.26, 35.67], [5.38, 1.06, 35.67], [1.52, 8.72, 33.73], [3.85, 2.17, 33.73], [5.38, 4.34, 33.73], [4.61, 3.25, 31.79], [6.94, 3.26, 31.79], [5.38, 1.06, 31.79], [1.51, 8.73, 29.87], [3.86, 2.17, 29.86], [5.39, 4.36, 29.81], [4.66, 3.3, 27.94], [7.02, 3.22, 27.84], [5.38, 1.06, 27.93], [4.63, 0.01, 25.97], [3.89, 2.15, 26.04], [5.35, 4.31, 26.03], [-1.57, 7.63, 43.28], [0.72, 7.59, 43.46], [-0.77, 5.48, 43.47], [7.71, 4.35, 41.58], [6.94, 6.54, 41.48], [-0.8, 8.72, 41.48], [-1.57, 7.63, 39.54], [0.76, 7.64, 39.57], [-0.81, 5.43, 39.57], [7.71, 4.35, 37.62], [6.94, 6.55, 37.61], [-0.81, 8.71, 37.62], [-1.57, 7.63, 35.67], [0.75, 7.64, 35.67], [-0.81, 5.43, 35.67], [7.71, 4.35, 33.73], [6.94, 6.55, 33.73], [-0.81, 8.71, 33.73], [-1.57, 7.63, 31.79], [0.75, 7.64, 31.79], [-0.81, 5.43, 31.79], [7.72, 4.34, 29.85], [6.93, 6.54, 29.83], [-0.8, 8.71, 29.81], [-1.62, 7.59, 27.91], [0.71, 7.65, 27.81], [-0.84, 5.44, 27.87], [7.72, 4.36, 25.85], [6.87, 6.54, 25.93], [-0.83, 8.7, 25.61], [7.71, 1.06, 43.28], [0.72, 1.02, 43.46], [5.42, 7.67, 43.47], [4.62, 6.53, 41.58], [3.84, 8.73, 41.48], [8.48, 2.16, 41.48], [7.71, 1.07, 39.54], [0.76, 1.08, 39.57], [5.38, 7.62, 39.57], [4.61, 6.54, 37.62], [3.85, 8.73, 37.61], [8.48, 2.15, 37.62], [7.71, 1.07, 35.67], [0.75, 1.08, 35.67], [5.38, 7.62, 35.67], [4.61, 6.54, 33.73], [3.85, 8.73, 33.73], [8.48, 2.15, 33.73], [7.71, 1.07, 31.79], [0.75, 1.08, 31.79], [5.38, 7.62, 31.79], [4.6, 6.54, 29.84], [3.85, 8.73, 29.84], [8.5, 2.14, 29.83], [7.72, 1.04, 27.95], [0.79, 1.05, 27.87], [5.37, 7.61, 27.88], [4.56, 6.49, 25.77], [6.91, 0.01, 26.04], [-0.7, 2.07, 25.79]], "relaxed_positions_A": [[0.88, 4.3, 6.93], [4.34, 0.21, 7.13], [3.85, 2.33, 7.0], [6.72, 5.98, 7.17], [1.56, 2.26, 7.31], [4.66, 6.6, 7.32], [2.48, 7.08, 7.21], [-0.64, 2.02, 7.51], [-1.24, 4.23, 7.47], [2.29, 0.02, 7.53], [1.75, 5.41, 8.63], [5.31, 7.93, 8.84], [5.32, 0.85, 8.92], [4.09, 5.29, 8.9], [4.47, 3.04, 9.01], [-1.75, 7.35, 8.92], [6.68, 3.42, 9.14], [2.13, 3.16, 9.21], [-0.47, 5.47, 9.15], [7.56, 1.28, 9.24], [-0.74, 8.64, 10.55], [4.43, 6.73, 10.68], [2.1, 6.54, 10.63], [-0.47, 2.34, 10.81], [-1.54, 4.38, 10.89], [4.63, 0.0, 10.9], [6.66, 6.42, 10.95], [4.1, 2.22, 11.13], [1.75, 2.04, 11.12], [6.93, 0.08, 11.21], [-1.35, 7.52, 12.49], [6.68, 3.27, 12.56], [4.1, 5.64, 12.58], [-0.49, 5.32, 12.66], [1.74, 5.74, 12.73], [7.93, 1.37, 12.73], [2.08, 3.5, 12.8], [0.86, 7.94, 12.88], [0.86, 0.82, 12.89], [4.45, 3.42, 12.97], [3.95, 8.74, 14.3], [7.54, 4.51, 14.39], [-2.35, 6.8, 14.4], [3.83, 1.87, 14.53], [4.64, 6.56, 14.62], [1.55, 2.19, 14.62], [-0.74, 2.5, 14.72], [2.35, 6.32, 14.85], [1.74, 8.61, 14.86], [5.33, 4.38, 14.94], [7.93, 0.96, 16.28], [2.24, 3.55, 16.35], [-0.86, 5.19, 16.36], [1.01, 0.88, 16.45], [-1.74, 7.38, 16.52], [4.45, 3.01, 16.52], [0.49, 7.81, 16.59], [5.18, 7.49, 16.67], [5.7, 1.11, 16.68], [1.35, 5.61, 16.76], [5.45, 4.3, 18.09], [1.35, 2.32, 18.17], [8.27, 2.14, 18.19], [2.6, 6.7, 18.32], [4.64, 0.0, 18.41], [-1.55, 4.38, 18.41], [3.58, 2.05, 18.51], [-2.08, 6.61, 18.64], [4.83, 6.43, 18.65], [0.74, 4.45, 18.73], [4.85, 3.14, 20.07], [0.48, 7.65, 20.15], [1.02, 1.24, 20.13], [5.7, 0.93, 20.24], [7.94, 1.35, 20.29], [1.74, 5.75, 20.32], [5.17, 7.87, 20.38], [7.06, 3.56, 20.45], [3.94, 5.19, 20.47], [-1.76, 7.79, 20.53], [0.88, 4.36, 21.92], [4.44, 0.13, 21.98], [3.89, 2.43, 21.99], [6.89, 6.26, 22.11], [1.6, 2.2, 22.16], [4.58, 6.54, 22.24], [2.3, 6.87, 22.33], [8.58, 1.89, 22.4], [-1.35, 4.23, 22.43], [2.24, 0.01, 22.53], [1.68, 5.22, 23.93], [5.34, 7.85, 23.99], [5.28, 0.8, 24.01], [3.99, 5.23, 23.96], [4.49, 3.07, 24.12], [-1.76, 7.39, 24.0], [6.76, 3.31, 24.07], [2.12, 3.01, 24.17], [-0.55, 5.57, 24.18], [7.46, 1.14, 24.19], [1.53, 5.45, 43.36], [3.82, 5.41, 43.54], [2.34, 3.31, 43.54], [1.53, 2.17, 41.65], [0.76, 4.36, 41.56], [2.31, 6.55, 41.55], [1.53, 5.46, 39.61], [3.86, 5.47, 39.64], [2.3, 3.26, 39.65], [1.53, 2.17, 37.69], [0.77, 4.37, 37.69], [2.3, 6.54, 37.69], [1.53, 5.46, 35.75], [3.86, 5.47, 35.75], [2.3, 3.26, 35.75], [1.53, 2.17, 33.81], [0.77, 4.37, 33.81], [2.3, 6.54, 33.81], [1.53, 5.46, 31.87], [3.86, 5.47, 31.87], [2.3, 3.26, 31.87], [1.54, 2.17, 29.95], [0.76, 4.37, 29.93], [2.28, 6.55, 29.92], [1.51, 5.47, 27.99], [3.79, 5.52, 27.94], [2.35, 3.27, 28.07], [1.59, 2.22, 26.17], [0.8, 4.33, 26.18], [2.17, 6.58, 25.82], [4.63, 3.27, 43.36], [6.92, 3.22, 43.54], [5.43, 1.12, 43.54], [1.53, 8.74, 41.65], [3.86, 2.18, 41.56], [5.4, 4.36, 41.55], [4.63, 3.27, 39.61], [6.96, 3.28, 39.64], [5.39, 1.07, 39.65], [1.53, 8.74, 37.69], [3.86, 2.18, 37.69], [5.39, 4.35, 37.69], [4.63, 3.27, 35.75], [6.95, 3.28, 35.75], [5.39, 1.07, 35.75], [1.53, 8.74, 33.81], [3.86, 2.18, 33.81], [5.39, 4.35, 33.81], [4.63, 3.27, 31.87], [6.95, 3.28, 31.87], [5.39, 1.07, 31.87], [1.52, 8.74, 29.94], [3.87, 2.18, 29.96], [5.4, 4.37, 29.92], [4.66, 3.3, 28.04], [7.02, 3.23, 27.97], [5.4, 1.08, 28.04], [4.63, 0.0, 26.08], [3.88, 2.14, 26.17], [5.35, 4.31, 26.16], [-1.56, 7.64, 43.36], [0.73, 7.6, 43.54], [-0.76, 5.5, 43.54], [7.72, 4.36, 41.65], [6.95, 6.55, 41.56], [-0.79, 8.73, 41.55], [-1.56, 7.64, 39.61], [0.77, 7.66, 39.64], [-0.79, 5.45, 39.65], [7.72, 4.36, 37.69], [6.95, 6.56, 37.69], [-0.79, 8.73, 37.69], [-1.56, 7.64, 35.75], [0.77, 7.65, 35.75], [-0.79, 5.45, 35.75], [7.72, 4.36, 33.81], [6.95, 6.56, 33.81], [-0.79, 8.73, 33.81], [-1.56, 7.64, 31.87], [0.77, 7.65, 31.87], [-0.79, 5.45, 31.87], [7.73, 4.36, 29.92], [6.95, 6.56, 29.93], [-0.79, 8.72, 29.92], [-1.6, 7.61, 27.98], [0.73, 7.67, 27.95], [-0.82, 5.46, 27.99], [7.72, 4.37, 25.96], [6.86, 6.53, 26.08], [-0.84, 8.7, 25.79], [7.72, 1.08, 43.36], [0.73, 1.04, 43.54], [5.43, 7.68, 43.54], [4.63, 6.55, 41.65], [3.86, 8.74, 41.56], [8.49, 2.17, 41.55], [7.72, 1.08, 39.61], [0.77, 1.09, 39.64], [5.39, 7.63, 39.65], [4.63, 6.55, 37.69], [3.86, 8.75, 37.69], [8.49, 2.17, 37.69], [7.72, 1.08, 35.75], [0.77, 1.09, 35.75], [5.39, 7.63, 35.75], [4.63, 6.55, 33.81], [3.86, 8.75, 33.81], [8.49, 2.17, 33.81], [7.72, 1.08, 31.87], [0.77, 1.09, 31.87], [5.39, 7.63, 31.87], [4.61, 6.56, 29.9], [3.85, 8.74, 29.95], [8.5, 2.16, 29.94], [7.73, 1.05, 28.04], [0.8, 1.06, 28.0], [5.4, 7.63, 28.0], [4.56, 6.49, 25.86], [6.9, -0.01, 26.18], [-0.7, 2.04, 25.95]], "largest_force_eV_per_A": 0.01}, "run_times": ["structure search with the learned potential PET-MAD and D3 (220 atoms): 507 s on 16 vCPUs (AMD EPYC).", "r²SCAN+rVV10 potentials and edges of a bulk crystal in our DFT code (40 atoms): 15 s on 16 vCPUs (AMD EPYC).", "HSE06 band edges of a bulk crystal in our DFT code (40 atoms): 206 s on 60 vCPUs (AMD EPYC).", "r²SCAN+rVV10 potentials and edges of a bulk crystal in our DFT code (3 atoms): 9 s on 16 vCPUs (Intel Xeon).", "HSE06 band edges of a bulk crystal in our DFT code (3 atoms): 5 s on 16 vCPUs (Intel Xeon).", "r²SCAN+rVV10 relaxation of a slab in our DFT code, 4 runs (100 to 220 atoms): 278 to 2,573 s each on 16 vCPUs (AMD EPYC, Intel Xeon).", "r²SCAN+rVV10 single point of a slab in our DFT code, 2 runs (220 atoms): 662 to 932 s each on 60 vCPUs (Intel Xeon).", "r²SCAN+rVV10 single point of a slab in our DFT code, 2 runs (100 atoms): 217 to 333 s each on 16 vCPUs (AMD EPYC).", "r²SCAN+rVV10 relaxation of a slab in our DFT code (120 atoms): 81 s on 16 vCPUs (AMD EPYC).", "r²SCAN+rVV10 single point of a slab in our DFT code (120 atoms): 181 s on 16 vCPUs (AMD EPYC)."]}